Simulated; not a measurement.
{"formula": "La3MgAg4", "space_group": "P4/mmm", "property": "plasma frequency and Fermi velocity", "method": {"name": "r²SCAN", "program": "The DFT code and BoltzTraP2 26.3.1", "known_error": "In our tests on 28 metals, its plasma frequencies missed the measured ones by 13% in the median and were mostly too high, most of all in the magnets Fe and FeSn, at 1.7 and 2.6 times the measured."}, "notes": ["BoltzTraP2 interpolated the bands from 1638 irreducible k-points. The sums over the Fermi surface are at 300 K, without spin–orbit coupling. The plasma frequency is Drude's, unscreened. All electrons are taken to have one mean free path λ, which isn't calculated. Correlations that make electrons heavier are left out."], "structure": {"cell": {"a": 5.221, "c": 7.497}, "sites": [["Mg", "1a", 0, 0, 0], ["La", "1b", 0, 0, 0.5], ["La", "1c", 0.5, 0.5, 0], ["La", "1d", 0.5, 0.5, 0.5], ["Ag", "4i", 0, 0.5, 0.2324]], "relaxed_in": "r²SCAN", "starting_structure": "a guess, made by putting other elements into a known structure and scaling its cell"}, "values": {"plasma_frequency_eV": 3.33, "rms_fermi_velocity_1e5_m_per_s": 3.39, "resistivity_times_mean_free_path_1e-16_ohm_m2": 16.6, "lowest_plasma_frequency_eV": 3.2, "highest_plasma_frequency_eV": 3.4, "resistivity_times_mean_free_path_along_best_axis_1e-16_ohm_m2": 16.3, "resistivity_times_mean_free_path_along_worst_axis_1e-16_ohm_m2": 17.2}, "ground_state": {"method": "r²SCAN", "program": "dft", "energy_above_hull_meV_per_atom": 59, "magnetic_order": "none"}, "notes_on_the_results": {"notes": ["The plasma frequency is 3.40 eV in the ab plane and 3.20 along c, with a root mean square of 3.33. On their own k-mesh, these sums have 0.95 states per eV and atom at the Fermi level.", "The resistivity times λ is 16.3 × 10⁻¹⁶ Ω m² in the ab plane and 17.2 along c, with a harmonic mean of 16.6."]}, "run_times": {"this_property": ["r²SCAN single point with band energies, 2 runs (8 atoms, 216 k-points): 24 s (bands at 50 k-points) and 34 s (bands at 105 k-points) on 4 vCPUs (AMD EPYC).", "r²SCAN single point with band energies, 10 runs (8 atoms, 216 k-points): from 14 s (bands at 328 k-points) to 21 s (bands at 320 k-points) on 16 vCPUs (AMD EPYC), summing to 2.9 min.", "BoltzTraP2, band interpolation and Boltzmann transport, 5 runs (8 atoms, 7 bands): from 3 s (50 irreducible k-points) to 21 s (1,638 irreducible k-points) on 4 vCPUs (AMD EPYC), summing to 37 s.", "Together these used 52 vCPU-minutes."]}}